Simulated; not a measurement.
{"formula": "Mg2Ag5Al5", "space_group": "Pmmm", "property": "Bader charges", "method": {"name": "r²SCAN, with Bader's analysis of the density", "program": "our DFT code", "known_error": "In our tests on over 100 crystals, our DFT code's and VASP's mean charges of an element differed by 0.01 e in the median, and by about 0.3 e at most, in perchlorates, where our DFT code's match a calculation with all the electrons."}, "notes": ["Sites are numbered by element in the order of the structure's list, and are given only where an element's atoms differ by 0.05 e or more.", "A Bader charge is not an oxidation state: in a salt it's usually smaller, and in an alloy it also counts how the atoms share the space.", "Our own script averages the atoms' charges, and gives any maximum of the density on a bond between two like atoms of a non-metal or metalloid to those atoms.", "Electrons between the atoms, as in an electride, count as an atom's unless the density has a maximum there."], "caution": "The crystal's structure or ground state is in some doubt; see the notes after the results.", "structure": {"cell": {"a": 4.451, "b": 5.319, "c": 9.273}, "sites": [["Mg", "1a", 0, 0, 0], ["Mg", "1g", 0, 0.5, 0.5], ["Ag", "1d", 0.5, 0, 0.5], ["Ag", "2q", 0, 0, 0.3163], ["Ag", "2r", 0, 0.5, 0.1648], ["Al", "1f", 0.5, 0.5, 0], ["Al", "4v", 0.5, 0.2529, 0.2551]], "relaxed_in": "r²SCAN", "starting_structure": "a guess, made by putting other elements into another crystal's structure, and relaxing or resizing it with learned potentials"}, "values": {"mean_charges_e": {"Mg": 1.6, "Ag": -1.25, "Al": 0.61}, "charges_of_unlike_sites_e": {"Ag1": -1.02, "Ag2": -1.25, "Ag3": -1.37, "Al1": 0.38, "Al2": 0.67}, "mean_basin_volumes_Å3": {"Mg": 7.7, "Ag": 25.1, "Al": 15.8}}, "ground_state": {"method": "r²SCAN", "program": "our DFT code", "energy_above_hull_meV_per_atom": 103, "magnetic_order": "none"}, "notes_on_the_results": {"notes": ["The remaining notes are on the crystal's structure and ground state.", "Learned potentials relaxed some other structures of this formula and put them higher, and DFT didn't calculate them, so one may still be lower."]}, "run_times": {"this_property": ["Our DFT code, r²SCAN single point with Bader charges (12 atoms, 392 k-points): 60 s on 4 vCPUs (Intel Xeon)."]}}